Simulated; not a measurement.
{"property": "how strain changes a point defect's energies", "host": "hexagonal La2O3", "formula": "La2O3", "defect": "Al on a site of La paired with Hf on a site of La", "symbol": "Al_La–Hf_La", "method": "Plane-wave PAW DFT, in a supercell of 120 sites with one k-point away from Γ, Gaussian smearing of 0.01 eV and no symmetry, at 0 K and without vibrations, dispersion or spin–orbit coupling. Each charge starts from its own lowest site, structure and spin, which a search of many sites, rebonded shapes and random moves had found in r²SCAN and HSE06, without strain and with an older build. HSE06 relaxed the atoms to 0.005 eV/Å without strain, and to 0.01 at each strain of the series. DD-r²SCAN and r²SCAN each moved the atoms again, without strain. Each method has its own lattice and elastic constants, and its cutoff's middle is 510 eV in HSE06, 570 eV in DD-r²SCAN and 570 eV in r²SCAN. DD-r²SCAN is a dielectric-dependent global hybrid on r²SCAN, whose 22.5% of exact exchange is the inverse of r²SCAN's optical permittivity. Each relaxed cell was searched for lower electronic states. A strained one starts from the unstrained structure and magnetic order, so another form may come lower under strain. Dipoles come from the stress less the perfect supercell's, averaged over the defect's own symmetry. Charged formation energies have Kumagai and Oba's correction, with r²SCAN's static permittivity and its slope in the strain. Their dipoles take the band edge's own slope, in place of the program's estimated offset.", "known_error": "Against measurements, and as a share of their mean size, HSE06 missed the volumes of 12 dopants in Si, Ge, GaAs and diamond by 20% on average, the pressure shifts of 16 levels in Si, Ge, GaAs and InP by 19%, and the traceless dipoles of 6 defects in Si and diamond by 26%, with every clear sign right. Most of those levels' shifts are largely the band's own. No other host was checked, and so no oxide or nitride.", "definitions": "Strain and stress are positive in tension. The conventional cell's a lies along x and its b in the plane of x and y, and tensors are listed as xx, yy, zz, yz, xz and xy. The elastic dipole is minus the formation energy's slope in the strain, with the atoms' chemical potentials fixed. The relaxation volume is that energy's slope in the pressure, where 1 Å³ is 6.24 meV/GPa. It's the crystal's change of volume at a fixed number of sites. An atom's listed neighbours are only its nearest, and may leave out bonds that are over about a tenth longer. A charged defect's values depend on where its electrons go, and have the Fermi level tied to the valence band's top unless they name the conduction band. Where a strain splits either edge, dipoles and slopes take its mean, while the series takes the highest valence state and the lowest conduction one. In this host two valleys of the valence band's top are nearly level, so its slope is a blend of theirs. Under biaxial strain the crystal is a film on the named plane with a free face, and under uniaxial stress a bar along the named direction with free sides, both by linear elasticity. Slopes are for the printed orientation under each equivalent plane or direction. The series takes at each sign the one that lowers the energy most, as if the defect could turn. Each charge is oriented and turned by itself, so the difference of two charges' printed slopes needn't be a level's. The values hold only for the printed form and its copies under the host's symmetry. Any form on an unlike site or along an unlike bond wasn't strained, though it can lie close in energy and have slopes of the other sign.", "notes": ["By the search it can also take the charge +2, at which it wasn't strained."], "host_crystal": {"space_group": "P-3m1", "a_b_c_Å": {"HSE06": [3.919, 3.919, 6.139], "DD-r²SCAN": [3.923, 3.923, 6.111], "r²SCAN": [3.935, 3.935, 6.127]}, "volume_per_atom_Å3": {"HSE06": 16.33, "DD-r²SCAN": 16.29, "r²SCAN": 16.43}, "bulk_modulus_GPa": {"HSE06": 117, "DD-r²SCAN": 121, "r²SCAN": 116}, "elastic_constants_in_HSE06_GPa": {"C11": 215, "C12": 127, "C13": 83, "C14": 35, "C24": -35, "C33": 138, "C44": 63, "C56": 35, "C66": 44}, "band_gap_eV": {"HSE06": 5.28, "DD-r²SCAN": 6.05, "r²SCAN": 4.23}, "gap_under_pressure_meV_per_GPa": {"HSE06": 5.2, "DD-r²SCAN": 3.0, "r²SCAN": 1.8}, "dipole_to_add_per_unit_charge_for_the_conduction_band_in_HSE06_eV": [3.6, 3.6, -1.3, 0.0, 0.0, 0.0]}, "states": [{"charge": 1, "net_spin_μB": 0, "structure_in_HSE06": {"point_group_within_0.1_Å": "1", "in_words": "One Hf has 6 O at 2.10 to 2.18 Å, and lies 0.29 Å from a site of La, which in the perfect crystal has 7 neighbours at a mean 2.53 Å. One Al has 4 O at 1.77 to 1.81 Å, and lies 0.67 Å from a site of La, which in the perfect crystal has 7 neighbours at a mean 2.53 Å. The host's other largest moves are O by 0.92 Å, O by 0.52 Å, O by 0.50 Å and O by 0.49 Å.", "nearest_atoms_Å": ["Hf -0.96 0.55 -1.37", "Al 0.96 -0.55 1.36", "O -0.43 0.26 2.09", "O 2.57 0.28 1.38", "O 0.69 -0.39 -0.42", "O 1.03 -2.35 1.40", "O -0.90 2.38 -0.33", "O -2.50 -0.41 -0.32", "O -2.50 1.42 -2.52", "O -0.93 -1.28 -2.53", "O 0.64 1.44 -2.56", "O 1.24 2.09 3.63"]}, "Bader_charges_and_volumes_in_HSE06": "Hf +2.72 e and 10.3 Å³; Al +2.55 e and 3.9 Å³; the perfect host's La +2.13 e and 18.6 Å³; the perfect host's O -1.42 e and 14.8 Å³", "elastic_dipole_eV": {"HSE06": [-19.2, -17.0, 1.1, -1.7, 3.0, 2.0], "DD-r²SCAN": [-22.7, -20.1, -0.3, -1.7, 3.1, 2.1], "r²SCAN": [-21.9, -19.4, 0.3, -1.6, 3.0, 2.0]}, "relaxation_volume_Å3": {"HSE06": -8.6, "DD-r²SCAN": -10.7, "r²SCAN": -10.2}, "relaxation_volume_with_the_Fermi_level_at_the_conduction_band_Å3": {"HSE06": -7.8, "DD-r²SCAN": -10.2, "r²SCAN": -9.9}, "slopes_of_the_formation_energy": {"meV_per_%_of_biaxial_strain": {"(0 0 1)": {"HSE06": 376, "DD-r²SCAN": 424, "r²SCAN": 417}}, "meV_per_%_of_strain_under_uniaxial_stress": {"[1 0 0]": {"HSE06": 66, "DD-r²SCAN": 89, "r²SCAN": 87}, "[1 1 0]": {"HSE06": 57, "DD-r²SCAN": 70, "r²SCAN": 69}, "[0 1 0]": {"HSE06": 68, "DD-r²SCAN": 86, "r²SCAN": 83}}}}, {"charge": -1, "net_spin_μB": 0, "structure_in_HSE06": {"point_group_within_0.1_Å": "m", "in_words": "One Hf has 3 O at 2.04 to 2.06 Å and 2 O at 2.23 to 2.34 Å, and lies 0.50 Å from a site of La, which in the perfect crystal has 7 neighbours at a mean 2.53 Å. One Al has 4 O at 1.77 to 1.83 Å, and lies 0.95 Å from a site of La, which in the perfect crystal has 7 neighbours at a mean 2.53 Å. The host's other largest moves are O by 0.59 Å, O by 0.55 Å, O by 0.55 Å and O by 0.52 Å.", "nearest_atoms_Å": ["Hf 0.00 -1.28 -0.92", "Al 0.00 1.28 0.91", "O 0.00 -0.45 1.27", "O 1.50 2.21 1.09", "O -1.50 2.21 1.09", "O 0.00 0.95 -0.89", "O 0.00 -2.69 -2.42", "O 1.95 -1.77 -0.62", "O -1.95 -1.77 -0.62"]}, "Bader_charges_and_volumes_in_HSE06": "Hf +1.95 e and 16.5 Å³; Al +2.54 e and 3.9 Å³", "elastic_dipole_eV": {"HSE06": [-6.5, -12.3, 0.2, -2.4, 0.0, 0.0], "DD-r²SCAN": [-8.8, -15.3, -1.9, -2.8, 0.0, 0.0], "r²SCAN": [-8.1, -14.0, -2.5, -2.5, 0.0, 0.0]}, "relaxation_volume_Å3": {"HSE06": -4.8, "DD-r²SCAN": -7.4, "r²SCAN": -7.8}, "relaxation_volume_with_the_Fermi_level_at_the_conduction_band_Å3": {"HSE06": -5.6, "DD-r²SCAN": -7.9, "r²SCAN": -8.1}, "slopes_of_the_formation_energy": {"meV_per_%_of_biaxial_strain": {"(0 0 1)": {"HSE06": 190, "DD-r²SCAN": 218, "r²SCAN": 189}}, "meV_per_%_of_strain_under_uniaxial_stress": {"[1 0 0]": {"HSE06": -37, "DD-r²SCAN": -33, "r²SCAN": -32}, "[1 1 0], [0 1 0]": {"HSE06": 67, "DD-r²SCAN": 79, "r²SCAN": 70}}}}], "levels": [{"transition": "(+1/-1)", "above_the_valence_band_eV": {"HSE06": 4.8, "DD-r²SCAN": 5.32, "r²SCAN": 4.03}, "growth_of_its_distance_from_the_valence_band_meV_per_GPa": {"HSE06": 12, "DD-r²SCAN": 10, "r²SCAN": 7}, "growth_of_its_distance_from_the_conduction_band_meV_per_GPa": {"HSE06": -7, "DD-r²SCAN": -7, "r²SCAN": -6}}], "agreement_of_the_methods": "Each of the defect's volumes and slopes has 3 methods. Of the 13 that aren't close to zero, they agree on every sign, and their range is a median 21% of the largest size. They agree on the order of the charges' volumes.", "series_in_HSE06": {"hydrostatic_pressure": {"volume_change_%": [-1.5, 0.0, 1.5], "pressure_GPa": [1.81, 0.0, -1.7], "band_gap_eV": [5.284, 5.28, 5.272], "charge_+1": {"change_in_formation_energy_meV": [-106, 0, 75], "the_same_at_the_conduction_band_meV": [-102, 0, 67], "mean_distance_from_Hf_to_its_6_nearest_O_Å": [2.128, 2.131, 2.133], "mean_distance_from_Al_to_its_4_nearest_O_Å": [1.795, 1.797, 1.799]}, "charge_-1": {"change_in_formation_energy_meV": [-75, 0, 37], "mean_distance_from_Hf_to_its_4_nearest_O_Å": [2.087, 2.089, 2.09], "mean_distance_from_Al_to_its_4_nearest_O_Å": [1.789, 1.79, 1.792]}, "(+1/-1)_above_the_valence_band_eV": [4.812, 4.797, 4.778]}, "biaxial_strain_on_(0 0 1)": {"strain_%": [-2.0, -1.0, 0.0, 1.0, 2.0], "stress_GPa": [-5.24, -2.52, 0.0, 2.3, 4.39], "volume_change_per_unit_strain": 0.79, "band_gap_eV": [5.377, 5.353, 5.28, 5.163, 5.05], "rise_of_the_valence_top_beyond_its_mean_slope_meV": [62, 15, 0, 29, 56], "charge_+1": {"change_in_formation_energy_meV": [-822, -395, 0, 367, 648], "the_same_at_the_conduction_band_meV": [-725, -321, 0, 250, 418], "mean_distance_from_Hf_to_its_6_nearest_O_Å": [2.126, 2.129, 2.131, 2.131, 2.132], "mean_distance_from_Al_to_its_4_nearest_O_Å": [1.785, 1.792, 1.797, 1.802, 1.805]}, "charge_-1": {"change_in_formation_energy_meV": [-534, -232, 0, 142, 233], "mean_distance_from_Hf_to_its_4_nearest_O_Å": [2.072, 2.081, 2.089, 2.096, 2.103], "mean_distance_from_Al_to_its_4_nearest_O_Å": [1.779, 1.785, 1.79, 1.795, 1.799]}, "(+1/-1)_above_the_valence_band_eV": [4.941, 4.879, 4.797, 4.685, 4.59]}, "uniaxial_stress_along_[1 0 0]_unless_another_is_named": {"strain_%": [-1.0, 0.0, 1.0], "stress_GPa": [-0.83, 0.0, 0.81], "volume_change_per_unit_strain": 0.13, "band_gap_eV": [5.257, 5.28, 5.249], "rise_of_the_valence_top_beyond_its_mean_slope_meV": [35, 0, 14], "charge_+1": {"direction": ["[0 1 0]", null, "[1 1 0]"], "change_in_formation_energy_meV": [-43, 0, 57], "the_same_at_the_conduction_band_meV": [-65, 0, 27], "mean_distance_from_Hf_to_its_6_nearest_O_Å": [2.13, 2.131, 2.131], "mean_distance_from_Al_to_its_4_nearest_O_Å": [1.796, 1.797, 1.797]}, "charge_-1": {"direction": ["[1 1 0]", null, "[1 0 0]"], "change_in_formation_energy_meV": [-108, 0, -57], "mean_distance_from_Hf_to_its_4_nearest_O_Å": [2.087, 2.089, 2.089], "mean_distance_from_Al_to_its_4_nearest_O_Å": [1.789, 1.79, 1.791]}, "(+1/-1)_above_the_valence_band_eV": [4.764, 4.797, 4.74]}}, "run_times": ["HSE06 relaxation and search for lower states of the perfect supercell, in the DFT code (120 atoms): 48 s on one H200.", "HSE06 relaxation and search for lower states, in the DFT code, 2 runs (120 atoms): 41 to 60 s each on one H100.", "HSE06 relaxations and searches for lower states under strain of the perfect supercell, in the DFT code, 5 runs (120 atoms): 47 to 87 s each on one H200.", "HSE06 relaxations and searches for lower states under strain, in the DFT code, 2 runs (120 atoms): 203 to 249 s each on one H100.", "DD-r²SCAN relaxation and search for lower states of the perfect supercell, in the DFT code (120 atoms): 39 s on one H200.", "DD-r²SCAN relaxation and search for lower states, in the DFT code, 2 runs (120 atoms): 44 to 61 s each on one H100.", "r²SCAN relaxation and search for lower states of the perfect supercell, in the DFT code (120 atoms): 177 s on 8 vCPUs (AMD EPYC).", "r²SCAN relaxation and search for lower states, in the DFT code, 2 runs (120 atoms): 389 to 718 s each on 8 vCPUs (AMD EPYC 9755)."]}